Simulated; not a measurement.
{"series": "Adsorption of compounds of Hf on bare bixbyite In₂O₃(111)", "what_changes": "the ligands", "about": "These values are gathered from the members' own records, and the series may have further members that aren't given here. A pair of members is compared in the methods that have both. The methods disagree on it if two put it in opposite orders, each by more than any stated margin, and it's otherwise too close to tell if one is within that margin. Signs are counted likewise. A percentage is null where the mean size is within the margin. Agreement between methods doesn't show that they're right.", "quantities": [{"quantity": "adsorption energy, in eV", "methods_and_checks": ["Plane-wave PAW DFT, with one adsorbate in a periodic slab's cell. A learned potential proposed the poses, r²SCAN+rVV10 relaxed the best, and the other functionals took its lowest structure, which they relaxed again on metals and left as it was elsewhere, so another form may be lower in them. Each value is for the lowest structure found in which the adsorbate stays whole, counted from the clean slab and the free adsorbate, and is negative for binding. A member that reacted in every start, or in effect in its lowest structure, is missing. Reactions weren't searched for and no barrier was calculated, so a member with no remark on a lower product may be only metastable too. Members can also differ in their cell, as each one's coverage shows, and unlike surfaces in their slab's thickness and in how fully they're ended."], "members": [{"member": "HfCl4", "note": "0.6 per nm²; Hf bonded to the surface's O at 1.96 Å, with 1 Hf–Cl bond much stretched; the search also met a lower product of a reaction, at -3.62 eV in r²SCAN+rVV10; its class is unchecked against measurements; its own record has a doubt", "r²SCAN+rVV10": -2.86, "rev-vdW-DF2": -2.38, "RPBE-D3": -2.26, "HSE06-D3": -3.06, "ωB97M-V": -3.02}, {"member": "Hf(NMe2)4", "note": "0.6 per nm²; Hf bonded to the surface's O at 2.19 Å; its class is unchecked against measurements", "r²SCAN+rVV10": -3.36, "rev-vdW-DF2": -2.63, "RPBE-D3": -2.48, "HSE06-D3": -3.39, "ωB97M-V": -3.5}, {"member": "HfCp(NMe2)3", "note": "0.6 per nm²; Hf bonded to the surface's O at 2.20 Å; its class is unchecked against measurements; its own record has a doubt", "r²SCAN+rVV10": -2.7, "rev-vdW-DF2": -1.99, "RPBE-D3": -1.81, "HSE06-D3": -2.75, "ωB97M-V": -2.87}, {"member": "Hf(NEtMe)4", "note": "0.6 per nm²; Hf bonded to the surface's O at 2.19 Å; its class is unchecked against measurements", "r²SCAN+rVV10": -3.17, "rev-vdW-DF2": -2.41, "RPBE-D3": -2.27, "HSE06-D3": -3.25, "ωB97M-V": -3.32}], "agreement": {"margin": 0.05, "all methods": {"on_each_member's_sign": {"agree": 4, "disagree": 0}, "on_each_pair's_order": {"agree": 5, "disagree": 0, "too_close_to_tell": 1}}, "rev-vdW-DF2 against r²SCAN+rVV10": {"on_each_member's_sign": {"agree": 4, "disagree": 0}, "on_each_pair's_order": {"agree": 5, "disagree": 0, "too_close_to_tell": 1}, "mean_difference": 0.67, "mean_absolute_difference_as_percent_of_the_mean_size": 22.2, "mean_absolute_difference_in_changes_between_members_as_percent_of_their_mean_size": 37.6}, "RPBE-D3 against r²SCAN+rVV10": {"on_each_member's_sign": {"agree": 4, "disagree": 0}, "on_each_pair's_order": {"agree": 5, "disagree": 0, "too_close_to_tell": 1}, "mean_difference": 0.818, "mean_absolute_difference_as_percent_of_the_mean_size": 27.0, "mean_absolute_difference_in_changes_between_members_as_percent_of_their_mean_size": 39.7}, "HSE06-D3 against r²SCAN+rVV10": {"on_each_member's_sign": {"agree": 4, "disagree": 0}, "on_each_pair's_order": {"agree": 6, "disagree": 0}, "mean_difference": -0.09, "mean_absolute_difference_as_percent_of_the_mean_size": 3.0, "mean_absolute_difference_in_changes_between_members_as_percent_of_their_mean_size": 23.6}, "ωB97M-V against r²SCAN+rVV10": {"on_each_member's_sign": {"agree": 4, "disagree": 0}, "on_each_pair's_order": {"agree": 6, "disagree": 0}, "mean_difference": -0.155, "mean_absolute_difference_as_percent_of_the_mean_size": 5.1, "mean_absolute_difference_in_changes_between_members_as_percent_of_their_mean_size": 4.4}}}]}